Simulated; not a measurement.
{"interface": "coincidence interface of Ru(0001) with two sheets of graphene", "series": ["Clean interfaces of Ru(0001) with liners and caps", "Clean interfaces of conductors with two sheets of graphene"], "method": "Plane-wave PAW r²SCAN+rVV10 in our DFT code, at 0 K, with a smooth cutoff centred on 450 eV. The cell is a superlattice of 155 atoms and 82 Å², with no vacuum. The wire, Ru, has its own lattice, and its partner is strained to fit. The atoms and the period were relaxed with 3×3 k-points in the plane and 0.25 eV of Gaussian smearing. The works are from single points with 5×5 k-points and 0.2 eV, extrapolated to no smearing, each with a search for lower electronic states, magnetic ones included. The superlattice's k-points are staggered along z on purpose, for which our DFT code can warn of an asymmetric mesh. A parted cell has 13 Å of vacuum and a dipole correction, and was shaken and relaxed, with the atoms at the superlattice's second interface held. No reconstruction of a bare face was searched for. r²SCAN, rev-vdW-DF2 and RPBE+D4 are single points on those structures, scaled to their own volumes of Ru.", "search": "The learned potentials PET-MAD-XS and PET-MAD proposed forms of a slab, in two independent searches. They made 54 relaxations and 96 short anneals, over translations of one crystal and over the number of Ru atoms at the interface. DFT's low forms then had 20 anneals of 20 ps on another learned potential. The orientation and the partner's termination were chosen, and not searched. The interface was kept sharp, so mixing and reaction weren't tried. r²SCAN+rVV10 relaxed 15 of the forms. The lowest (on the finer mesh, where several were close), or a more symmetric one within 0.03 eV of it, was closed into the superlattice, whose second interface is as cut. That was relaxed again when shaken, and with the potential's likeliest vacancies and extra Ru atoms. Nothing there was over 0.05 eV lower.", "known_errors": "On the same structures of nine interfaces with small repeats and no magnetic metal, two of them with compound wires, VASP's r²SCAN (with rVV10 for one), on other k-points, gave works of separation within 0.05 J/m², and within 1.4%, of our DFT code's. In 12 interfaces with elemental wires that were drawn at random, and in five on SiO2, further anneals of twice the length, from another seed, found no form over 0.05 eV lower. No conductor's thickness was tested. A real liner is often amorphous, off its formula, oxidised or mixed with the wire, and a small cell has no widely spaced misfit dislocations.", "lab_check": "This sort missed its lab check, of works of adhesion. Differences between pairs were off by 1.35 J/m², or 143% of their measured size. Ours was the weakest of the one to three interfaces that we calculated for a pair. Those are at 0 K, and their bare faces can be far more reactive than real ones, while most measurements were made hot.", "doubts": ["Some of these results are doubtful; see the notes after them."], "works": {"about": "The work of adhesion parts the two materials, and leaves a perfect face of Ru. It's also the work of separation. The last work parts the wire itself, and leaves its 13 nearest atoms in the cell on the partner, in the nearest minimum.", "work_of_adhesion_J_m2": {"r²SCAN+rVV10": 0.72, "r²SCAN": 0.11, "rev-vdW-DF2": 0.57, "RPBE+D4": 0.88}, "work_of_parting_within_the_wire_J_m2": {"r²SCAN+rVV10": 6.76, "r²SCAN": 5.97, "rev-vdW-DF2": 6.38, "RPBE+D4": 6.88}, "weaker_cut_by_the_works_of_separation_and_of_parting": {"between the materials": ["r²SCAN+rVV10", "r²SCAN", "rev-vdW-DF2", "RPBE+D4"]}}, "r²SCAN+rVV10": {"surface_cells_of_wire_and_partner": [13, 16], "angle_between_their_shortest_lattice_vectors_deg": 13.9, "wire_strain_percent": 0, "partner_principal_strains_percent": [-1.0, -1.0], "wire_thickness_A": 15.4, "partner_thickness_A": 6.3, "wire_atoms_in_a_full_layer": 13, "wire_atoms_added_at_the_interface": 0, "wires_outer_layers": [{"atoms": 13, "spacing_from_the_partners_first_layer_A": 2.46}], "pairs_across_the_interface": {"Ru-C": {"shortest_A": 2.22, "within_2.66_A": {"pairs_per_nm2": 19.5, "mean_A": 2.38}}}, "layers": {"the wire's first layer": {"Ru": {"atoms": 13, "bader_charge_e": 0.07, "range_of_heights_A": 0.08}}, "the partner's first layer": {"C": {"atoms": 32, "bader_charge_e": -0.05, "range_of_heights_A": 0.8}}, "the wire's middle": {"Ru": {"atoms": 13, "bader_charge_e": -0.01}}}, "work_functions_of_the_bare_faces_eV": {"wire": 5.11}, "sum_of_the_sizes_of_the_atoms_moments_muB": {"joined": 0.0, "parted between the materials": 0.0, "parted within the wire": 7.6}, "with_more_or_fewer_of_the_wires_atoms": {"about": "These are on the relaxations' mesh, with atoms taken from or given to bulk Ru. The search's slabs have only about 8 Å of the wire, with a free face, and could slide and rebuild. The defects began in the wire's first two layers, and were relaxed with the period and the second interface held, so the two can differ.", "lowest_formation_energy_found_in_the_superlattice_eV": {"vacancy": 1.23, "extra atom": 3.75}, "lowest_slab_found_by_atoms_added_eV": {"-1": 1.23, "0": 0.0, "+1": 1.77, "+2": 2.61}}}, "structure": {"about": "The superlattice's repeat, relaxed in r²SCAN+rVV10, in Å. The interface is at z = 10.84, with the wire below it, and x is the wire's [2-1-10].", "cell": [[9.439, 2.335, 0.0], [-6.742, 7.006, 0.0], [-5.394, 1.557, 21.679]], "atoms": ["Ru 5.035 4.871 1.158", "Ru -3.055 4.870 1.164", "Ru 2.340 4.871 1.164", "Ru 6.383 2.536 1.164", "Ru -0.358 0.199 1.166", "Ru -1.708 2.535 1.166", "Ru -4.403 7.207 1.166", "Ru 0.990 2.535 1.166", "Ru -0.360 4.871 1.166", "Ru -1.706 7.207 1.166", "Ru 3.688 2.537 1.166", "Ru 0.991 7.205 1.166", "Ru 3.688 7.205 1.166", "Ru 7.730 3.313 3.295", "Ru -4.402 5.648 3.295", "Ru 2.339 3.316 3.295", "Ru -0.359 3.313 3.297", "Ru -1.707 5.648 3.297", "Ru -3.055 7.986 3.297", "Ru 0.991 5.650 3.297", "Ru -0.359 7.985 3.297", "Ru 2.340 7.984 3.297", "Ru -3.056 3.314 3.298", "Ru 5.036 3.315 3.298", "Ru 3.688 5.648 3.298", "Ru 0.990 0.978 3.303", "Ru -7.103 7.207 5.427", "Ru -4.402 7.203 5.427", "Ru 0.992 2.538 5.427", "Ru -0.358 4.869 5.428", "Ru -1.708 7.207 5.428", "Ru 0.992 7.207 5.428", "Ru 5.035 4.871 5.429", "Ru -3.058 4.869 5.431", "Ru 2.342 4.869 5.431", "Ru 6.383 2.539 5.431", "Ru -1.710 2.534 5.432", "Ru 3.688 2.539 5.432", "Ru 3.690 7.204 5.432", "Ru -5.752 7.985 7.539", "Ru -0.366 3.313 7.555", "Ru -3.052 7.992 7.555", "Ru 2.343 7.978 7.555", "Ru -1.705 0.979 7.562", "Ru -4.404 5.651 7.562", "Ru 2.338 3.312 7.562", "Ru -3.045 3.316 7.563", "Ru 5.032 3.304 7.563", "Ru 3.680 5.657 7.563", "Ru -1.710 5.648 7.571", "Ru 0.993 5.647 7.571", "Ru -0.357 7.988 7.571", "Ru 5.035 4.871 9.573", "Ru -0.365 4.883 9.581", "Ru -1.692 7.206 9.581", "Ru 0.983 7.194 9.581", "Ru -7.087 7.181 9.600", "Ru -4.388 7.230 9.600", "Ru 0.962 2.537 9.600", "Ru -3.070 4.884 9.618", "Ru 2.335 4.852 9.618", "Ru -0.340 9.548 9.618", "Ru -1.716 2.548 9.656", "Ru 3.703 2.538 9.656", "Ru -5.758 4.856 9.656", "C -4.403 2.535 11.796", "C -4.737 8.957 11.832", "C -5.417 6.620 11.832", "C -7.101 8.378 11.832", "C -4.380 7.577 11.857", "C 0.658 2.370 11.857", "C -6.790 7.001 11.857", "C 3.019 2.924 11.863", "C -5.081 5.255 11.863", "C -1.709 1.762 11.863", "C 3.670 5.266 11.894", "C 5.376 3.490 11.894", "C -3.378 3.520 11.894", "C 2.653 4.308 11.953", "C -3.699 4.880 11.953", "C -9.466 7.760 11.953", "C -6.114 4.300 11.965", "C -2.379 9.514 11.965", "C -2.020 3.135 11.965", "C -3.044 7.192 12.203", "C 0.323 3.720 12.203", "C -7.792 6.036 12.203", "C -2.041 8.161 12.264", "C -1.018 4.104 12.264", "C 1.984 7.019 12.264", "C -2.705 5.840 12.285", "C 0.306 8.755 12.285", "C 1.325 4.689 12.285", "C -1.367 5.451 12.479", "C -0.699 7.790 12.479", "C 0.992 6.042 12.479", "C -0.358 6.428 12.595", "C -5.752 7.985 15.275", "C -4.403 7.597 15.320", "C 0.652 2.340 15.320", "C -6.762 7.011 15.320", "C 3.010 2.925 15.358", "C -5.076 5.262 15.358", "C -1.706 1.754 15.358", "C -3.393 8.570 15.373", "C -8.110 7.398 15.373", "C 1.661 3.314 15.373", "C -6.424 5.650 15.373", "C -4.065 6.236 15.373", "C -0.696 2.728 15.373", "C 4.023 3.898 15.386", "C -4.739 3.899 15.386", "C -3.054 2.145 15.386", "C 3.686 5.261 15.397", "C 5.372 3.507 15.397", "C -3.391 3.509 15.397", "C -1.033 9.153 15.474", "C 2.339 5.649 15.474", "C -2.381 4.481 15.474", "C -2.046 8.182 15.487", "C -1.033 4.089 15.487", "C 2.005 7.013 15.487", "C -2.720 5.847 15.488", "C 0.319 8.764 15.488", "C 1.326 4.673 15.488", "C -1.710 6.819 15.560", "C -0.021 5.062 15.560", "C 0.657 7.403 15.560", "C -0.358 6.428 15.624", "Ru -0.358 6.428 18.653", "Ru -7.096 4.091 18.667", "Ru -1.710 4.089 18.667", "Ru -1.707 8.768 18.667", "Ru -8.449 6.440 18.668", "Ru -3.065 6.421 18.668", "Ru 1.001 4.087 18.668", "Ru 3.694 4.088 18.671", "Ru -3.054 1.765 18.671", "Ru -4.411 4.089 18.671", "Ru -5.756 6.429 18.675", "Ru -7.097 8.766 18.675", "Ru -4.402 8.759 18.675", "Ru 0.989 7.206 20.705", "Ru -0.358 4.872 20.705", "Ru -1.705 7.205 20.705", "Ru 2.340 4.872 20.709", "Ru -9.798 7.207 20.709", "Ru -3.055 4.870 20.709", "Ru -5.754 4.869 20.711", "Ru -7.103 7.206 20.711", "Ru -1.707 2.539 20.711", "Ru -4.402 7.204 20.711", "Ru -5.750 9.544 20.711", "Ru -3.052 9.541 20.711", "Ru -4.403 2.535 20.714"]}, "notes_on_the_results": {"doubts": ["The searches didn't all end on one form, so a lower one may have been missed.", "For the superlattice our DFT code warned of dispersion_reference_change (in RPBE+D4).", "For the cell that is parted in the wire our DFT code warned of changed_order (in r²SCAN+rVV10) and lost_moment (in rev-vdW-DF2)."]}, "run_times": ["search for the interface's forms with the learned potentials PET-MAD-XS and PET-MAD, 2 runs (116 atoms): 917 to 965 s each on 16 vCPUs (AMD EPYC).", "r²SCAN+rVV10 relaxation of a bulk crystal, in our DFT code, 2 runs (2 to 4 atoms): 8 to 10 s each on 8 vCPUs (AMD EPYC).", "r²SCAN+rVV10 relaxation, in our DFT code, 7 runs (115 to 156 atoms): 13 to 19 s each on one H100.", "r²SCAN+rVV10 relaxation, in our DFT code, 17 runs (115 to 156 atoms): 11 to 91 s each on one H200.", "anneals by molecular dynamics, and relaxations with a learned potential, and not DFT, 5 runs (115 to 118 atoms): 330 to 475 s each on one shared H100.", "r²SCAN+rVV10 relaxation, in our DFT code, 2 runs (116 atoms): 110 to 201 s each on 16 vCPUs (AMD EPYC).", "r²SCAN+rVV10 single point, in our DFT code, 2 runs (116 to 155 atoms): 9 to 41 s each on one H100.", "r²SCAN+rVV10 single point, in our DFT code, 5 runs (116 to 155 atoms): 8 to 239 s each on one H200.", "search for the second interface's translation with the learned potential PET-MAD (155 atoms): 95 s on 8 vCPUs (AMD EPYC).", "search for vacancies and extra atoms with the learned potential PET-MAD (155 atoms): 137 s on 16 vCPUs (Intel Xeon).", "r²SCAN relaxation of a bulk crystal, in our DFT code (2 atoms): 10 s on 8 vCPUs (AMD EPYC).", "r²SCAN single point, in our DFT code, 2 runs (155 atoms): 39 to 60 s each on one H200.", "rev-vdW-DF2 relaxation of a bulk crystal, in our DFT code (2 atoms): 9 s on 8 vCPUs (AMD EPYC).", "rev-vdW-DF2 single point, in our DFT code, 3 runs (155 atoms): 27 to 61 s each on one H200.", "RPBE+D4 relaxation of a bulk crystal, in our DFT code (2 atoms): 9 s on 8 vCPUs (AMD EPYC).", "RPBE+D4 single point, in our DFT code, 2 runs (155 atoms): 26 to 61 s each on one H200.", "RPBE+D4 single point, in our DFT code (155 atoms): 32 s on one H100.", "r²SCAN single point, in our DFT code (155 atoms): 200 s on one H100."]}